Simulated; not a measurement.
{"material": "amorphous Si₅₇La₂₃Ta₂₀ oxide", "family": "silicate, aluminate and oxynitride glasses", "design": {"Al": 0, "Mg": 0, "Sr": 0, "La": 23, "Y": 0, "Sc": 0, "Ta": 20, "Ti": 0, "nitrogen": 0}, "nominal_atomic_percent": {"Si": 19.09, "La": 7.71, "Ta": 6.7, "O": 66.5}, "method": "One small cell of this glass, which a learned potential quenched from the melt. r²SCAN in the DFT code relaxed the atoms without spin, in a cell whose volume the potential had set, and HSE06 was run on the result. A gap lies between a cell's highest filled and lowest empty levels at Γ, so tail and defect states count. The formation energy is from the elements' crystals and O₂ and N₂ molecules, with no correction. The quench is many orders of magnitude faster than any real melt's, and the glass has no hydrogen or pores, so a deposited film may be denser or lighter. This composition may crystallise or unmix when it is really melted.", "check_against_measurements": "None of these values has been checked against measurements.", "atoms_in_the_cell": {"La": 7, "O": 55, "Si": 16, "Ta": 5}, "shows_crystalline_order": false, "formation_energy_ev_per_atom": -3.128, "r2scan_gap_ev": 4.254, "hse06_gap_ev": 5.406, "relaxation": {"converged": true, "steps": 17, "energy_change_ev": -0.496, "largest_force_left_ev_per_angstrom": 0.022}, "structure_from_the_learned_potential": {"cubic_cell_side_angstrom": 10.801, "positions_angstrom": {"La": [[4.964, 8.843, 0.957], [0.7, 8.029, 10.631], [6.046, 0.337, 6.356], [9.758, 4.706, 3.583], [9.159, 9.279, 3.275], [7.751, 6.559, 9.882], [2.748, 3.944, 4.192]], "O": [[5.277, 4.092, 10.401], [8.035, 1.728, 0.452], [4.628, 3.272, 7.948], [2.114, 7.578, 6.232], [6.349, 5.209, 7.429], [6.68, 8.219, 2.559], [1.132, 6.603, 1.534], [4.011, 0.111, 5.511], [8.357, 8.465, 7.981], [1.35, 1.686, 0.702], [7.809, 3.158, 2.794], [8.1, 0.074, 9.153], [9.918, 3.112, 1.586], [1.61, 6.489, 8.596], [6.009, 8.262, 6.912], [5.159, 10.278, 8.291], [1.799, 10.691, 4.048], [0.922, 3.742, 7.458], [4.888, 4.225, 5.434], [3.761, 7.993, 8.219], [0.342, 4.23, 9.991], [6.151, 10.66, 0.289], [2.612, 9.508, 10.294], [8.859, 4.93, 7.866], [1.137, 4.075, 2.643], [7.836, 9.456, 5.494], [2.685, 8.354, 2.917], [2.826, 4.113, 0.666], [6.639, 5.658, 3.702], [10.599, 8.31, 4.813], [3.415, 5.822, 2.845], [0.101, 3.33, 5.022], [2.083, 1.934, 5.756], [10.492, 9.868, 8.499], [5.986, 8.059, 9.605], [8.002, 6.75, 6.064], [10.011, 6.505, 9.537], [10.626, 1.371, 7.038], [0.556, 9.53, 1.94], [6.4, 1.921, 9.273], [7.888, 4.2, 5.406], [1.295, 6.278, 4.161], [8.991, 0.725, 2.732], [8.777, 6.663, 2.475], [9.087, 8.749, 10.472], [3.64, 5.598, 7.159], [1.629, 10.344, 6.697], [3.947, 1.749, 10.083], [1.524, 0.841, 9.008], [6.219, 2.012, 4.8], [10.78, 6.133, 6.446], [3.066, 10.65, 1.711], [6.478, 5.992, 1.134], [3.987, 6.71, 0.442], [4.906, 3.756, 2.697]], "Si": [[7.133, 6.649, 2.516], [5.048, 2.786, 9.461], [7.602, 8.252, 6.52], [7.817, 5.227, 6.642], [0.726, 7.2, 5.467], [2.439, 0.3, 5.497], [1.965, 9.854, 2.657], [4.883, 4.588, 7.017], [0.643, 2.61, 6.336], [8.691, 2.05, 1.895], [8.987, 9.528, 9.08], [7.119, 0.821, 10.268], [0.664, 0.195, 7.816], [2.11, 6.803, 2.781], [2.787, 6.929, 7.553], [5.211, 8.685, 8.313]], "Ta": [[0.954, 3.514, 0.82], [0.018, 5.287, 8.276], [2.593, 0.556, 10.588], [4.416, 5.053, 1.101], [6.352, 3.675, 4.005]]}}, "structure_relaxed_by_dft": {"cubic_cell_side_angstrom": 10.801, "positions_angstrom": {"La": [[4.964, 8.759, 0.935], [0.883, 7.95, 10.669], [5.954, 0.172, 6.138], [9.709, 4.717, 3.489], [9.22, 9.367, 3.261], [7.94, 6.612, 10.072], [2.886, 3.905, 4.028]], "O": [[5.216, 4.171, 10.411], [7.913, 1.633, 0.576], [4.631, 3.31, 7.973], [2.114, 7.659, 6.296], [6.375, 5.227, 7.508], [7.074, 8.24, 2.566], [0.935, 6.665, 1.748], [3.865, 0.156, 5.357], [8.409, 8.48, 8.01], [1.297, 1.599, 0.717], [7.845, 3.135, 2.845], [8.055, 0.038, 9.255], [9.886, 3.054, 1.496], [1.702, 6.447, 8.596], [6.074, 8.261, 6.925], [5.217, 10.298, 8.195], [1.594, 10.626, 4.035], [0.953, 3.762, 7.393], [4.959, 4.229, 5.463], [3.814, 8.029, 8.235], [0.473, 4.176, 9.994], [6.009, 10.638, 0.278], [2.834, 9.52, 10.373], [8.928, 4.926, 7.921], [1.058, 4.016, 2.685], [7.889, 9.398, 5.478], [2.65, 8.388, 2.913], [2.803, 3.975, 0.85], [7.092, 5.629, 3.597], [10.625, 8.152, 4.715], [3.382, 5.895, 2.755], [10.566, 3.348, 5.085], [1.915, 1.97, 5.595], [10.484, 9.938, 8.541], [6.017, 8.089, 9.644], [8.065, 6.714, 6.13], [10.158, 6.472, 9.599], [10.609, 1.435, 7.123], [0.578, 9.557, 1.81], [6.392, 1.973, 9.357], [7.797, 4.148, 5.528], [1.457, 6.209, 4.296], [9.052, 0.747, 2.799], [8.585, 6.286, 1.576], [9.17, 8.721, 10.483], [3.708, 5.656, 7.122], [1.563, 10.406, 6.682], [3.946, 1.824, 10.134], [1.601, 0.767, 9.051], [6.188, 1.96, 4.659], [0.015, 6.168, 6.537], [3.047, 10.734, 1.774], [5.978, 6.318, 1.253], [3.558, 6.673, 0.258], [4.97, 3.904, 2.782]], "Si": [[7.185, 6.634, 2.349], [5.044, 2.845, 9.489], [7.674, 8.227, 6.552], [7.84, 5.209, 6.732], [0.776, 7.158, 5.508], [2.295, 0.333, 5.422], [1.928, 9.882, 2.625], [4.93, 4.614, 7.039], [0.525, 2.657, 6.291], [8.673, 2.027, 1.932], [9.002, 9.545, 9.119], [7.033, 0.794, 10.305], [0.652, 0.246, 7.856], [2.058, 6.843, 2.864], [2.854, 6.961, 7.562], [5.285, 8.707, 8.323]], "Ta": [[0.933, 3.418, 0.841], [0.095, 5.28, 8.301], [2.663, 0.554, 10.632], [4.273, 5.191, 1.018], [6.401, 3.676, 4.069]]}}, "run_times": ["a learned potential's quench at 7 K/ps in LAMMPS, 4 melts to a run, 4 runs (400 to 403 atoms): 2,841 to 3,022 s each on 4 vCPUs (Intel Xeon).", "a learned potential's quench of 6 small cells in LAMMPS (81 atoms): 307 s on 4 vCPUs (AMD EPYC).", "r²SCAN relaxation, 6 runs (78 to 83 atoms): 47 to 136 s each on 16 vCPUs (AMD EPYC, Intel Xeon).", "r²SCAN single point, 6 runs (78 to 83 atoms): 6 to 12 s each on 16 vCPUs (AMD EPYC).", "HSE06 single point, 6 runs (78 to 83 atoms): 15 to 28 s each on 16 vCPUs (AMD EPYC, Intel Xeon)."]}